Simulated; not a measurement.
{"series": "The (111) films of Al3Sc (L12)", "what_changes": "the thickness", "about": "These values are gathered from the members' own records, and the series may have further members that aren't given here. A pair of members is compared in the methods that have both. The methods disagree on it if two put it in opposite orders, each by more than any stated margin, and it's otherwise too close to tell if one is within that margin. Signs are counted likewise. A percentage is null where the mean size is within the margin. Agreement between methods doesn't show that they're right.", "quantities": [{"quantity": "the ballistic conductance per area along [10-1], in 1/(fΩ m²)", "methods_and_checks": ["Plane-wave DFT in VASP, for perfect, free-standing cuts through the crystal, relaxed in r²SCAN in their shortest repeat, and scaled to each other method's lattice. Sizes are nominal. The ballistic conductance counts the open channels at 300 K, and isn't a resistivity. It hasn't been checked against measurements."], "members": [{"member": "0.24 nm, of Al3Sc", "r²SCAN": 0.8, "PBEsol": 0.837, "RPBE": 0.782}, {"member": "0.47 nm, of Al6Sc2", "r²SCAN": 0.861, "PBEsol": 0.854, "RPBE": 0.833}, {"member": "0.71 nm, of Al9Sc3", "note": "In r²SCAN, PBEsol and RPBE the conductance changes by over half within 0.1 eV of the chemical potential, so a small error in the levels would move it much.", "r²SCAN": 0.274, "PBEsol": 0.278, "RPBE": 0.298}, {"member": "0.94 nm, of Al12Sc4", "r²SCAN": 0.466, "PBEsol": 0.475, "RPBE": 0.454}, {"member": "1.18 nm, of Al15Sc5", "r²SCAN": 0.334, "PBEsol": 0.343, "RPBE": 0.343}, {"member": "1.42 nm, of Al18Sc6", "r²SCAN": 0.358, "PBEsol": 0.381, "RPBE": 0.356}, {"member": "1.89 nm, of Al24Sc8", "r²SCAN": 0.385, "PBEsol": 0.378, "RPBE": 0.379}, {"member": "2.36 nm, of Al30Sc10", "r²SCAN": 0.397, "PBEsol": 0.4, "RPBE": 0.397}, {"member": "3.07 nm, of Al39Sc13", "r²SCAN": 0.377, "PBEsol": 0.381, "RPBE": 0.376}, {"member": "4.01 nm, of Al51Sc17", "r²SCAN": 0.414, "PBEsol": 0.409, "RPBE": 0.406}, {"member": "4.95 nm, of Al63Sc21", "r²SCAN": 0.408, "PBEsol": 0.412, "RPBE": 0.398}], "agreement": {"margin": 0.02, "all methods": {"on_each_member's_sign": {"agree": 11, "disagree": 0}, "on_each_pair's_order": {"agree": 43, "disagree": 0, "too_close_to_tell": 12}}, "PBEsol against r²SCAN": {"on_each_member's_sign": {"agree": 11, "disagree": 0}, "on_each_pair's_order": {"agree": 45, "disagree": 0, "too_close_to_tell": 10}, "mean_difference": 0.00673, "mean_absolute_difference_as_percent_of_the_mean_size": 2.2, "mean_absolute_difference_in_changes_between_members_as_percent_of_their_mean_size": 7.5}, "RPBE against r²SCAN": {"on_each_member's_sign": {"agree": 11, "disagree": 0}, "on_each_pair's_order": {"agree": 46, "disagree": 0, "too_close_to_tell": 9}, "mean_difference": -0.00473, "mean_absolute_difference_as_percent_of_the_mean_size": 2.3, "mean_absolute_difference_in_changes_between_members_as_percent_of_their_mean_size": 8.2}}}, {"quantity": "the ballistic conductance per area along [1-21], in 1/(fΩ m²)", "methods_and_checks": ["Plane-wave DFT in VASP, for perfect, free-standing cuts through the crystal, relaxed in r²SCAN in their shortest repeat, and scaled to each other method's lattice. Sizes are nominal. The ballistic conductance counts the open channels at 300 K, and isn't a resistivity. It hasn't been checked against measurements."], "members": [{"member": "0.24 nm, of Al3Sc", "r²SCAN": 0.779, "PBEsol": 0.815, "RPBE": 0.759}, {"member": "0.47 nm, of Al6Sc2", "r²SCAN": 0.853, "PBEsol": 0.847, "RPBE": 0.829}, {"member": "0.71 nm, of Al9Sc3", "note": "In r²SCAN, PBEsol and RPBE the conductance changes by over half within 0.1 eV of the chemical potential, so a small error in the levels would move it much.", "r²SCAN": 0.272, "PBEsol": 0.276, "RPBE": 0.295}, {"member": "0.94 nm, of Al12Sc4", "r²SCAN": 0.47, "PBEsol": 0.476, "RPBE": 0.458}, {"member": "1.18 nm, of Al15Sc5", "r²SCAN": 0.323, "PBEsol": 0.335, "RPBE": 0.335}, {"member": "1.42 nm, of Al18Sc6", "r²SCAN": 0.361, "PBEsol": 0.384, "RPBE": 0.358}, {"member": "1.89 nm, of Al24Sc8", "r²SCAN": 0.378, "PBEsol": 0.371, "RPBE": 0.372}, {"member": "2.36 nm, of Al30Sc10", "r²SCAN": 0.39, "PBEsol": 0.395, "RPBE": 0.391}, {"member": "3.07 nm, of Al39Sc13", "r²SCAN": 0.366, "PBEsol": 0.369, "RPBE": 0.365}, {"member": "4.01 nm, of Al51Sc17", "r²SCAN": 0.407, "PBEsol": 0.402, "RPBE": 0.399}, {"member": "4.95 nm, of Al63Sc21", "r²SCAN": 0.399, "PBEsol": 0.402, "RPBE": 0.389}], "agreement": {"margin": 0.02, "all methods": {"on_each_member's_sign": {"agree": 11, "disagree": 0}, "on_each_pair's_order": {"agree": 44, "disagree": 0, "too_close_to_tell": 11}}, "PBEsol against r²SCAN": {"on_each_member's_sign": {"agree": 11, "disagree": 0}, "on_each_pair's_order": {"agree": 45, "disagree": 0, "too_close_to_tell": 10}, "mean_difference": 0.00673, "mean_absolute_difference_as_percent_of_the_mean_size": 2.2, "mean_absolute_difference_in_changes_between_members_as_percent_of_their_mean_size": 7.6}, "RPBE against r²SCAN": {"on_each_member's_sign": {"agree": 11, "disagree": 0}, "on_each_pair's_order": {"agree": 47, "disagree": 0, "too_close_to_tell": 8}, "mean_difference": -0.00436, "mean_absolute_difference_as_percent_of_the_mean_size": 2.4, "mean_absolute_difference_in_changes_between_members_as_percent_of_their_mean_size": 8.2}}}, {"quantity": "the excess energy over the bulk and any surplus element, for the nominal surface, as a mean of both faces, in J/m²", "methods_and_checks": ["Plane-wave DFT in VASP, for perfect, free-standing cuts through the crystal, relaxed in r²SCAN in their shortest repeat, and scaled to each other method's lattice. Sizes are nominal. The ballistic conductance counts the open channels at 300 K, and isn't a resistivity. It hasn't been checked against measurements."], "members": [{"member": "0.24 nm, of Al3Sc", "r²SCAN": 1.26, "PBEsol": 1.32, "RPBE": 1.06}, {"member": "0.47 nm, of Al6Sc2", "r²SCAN": 1.41, "PBEsol": 1.47, "RPBE": 1.18}, {"member": "0.71 nm, of Al9Sc3", "note": "In r²SCAN, PBEsol and RPBE the conductance changes by over half within 0.1 eV of the chemical potential, so a small error in the levels would move it much.", "r²SCAN": 1.38, "PBEsol": 1.43, "RPBE": 1.15}, {"member": "0.94 nm, of Al12Sc4", "r²SCAN": 1.38, "PBEsol": 1.42, "RPBE": 1.13}, {"member": "1.18 nm, of Al15Sc5", "r²SCAN": 1.36, "PBEsol": 1.41, "RPBE": 1.11}, {"member": "1.42 nm, of Al18Sc6", "r²SCAN": 1.36, "PBEsol": 1.41, "RPBE": 1.11}, {"member": "1.89 nm, of Al24Sc8", "r²SCAN": 1.35, "PBEsol": 1.4, "RPBE": 1.1}, {"member": "2.36 nm, of Al30Sc10", "r²SCAN": 1.35, "PBEsol": 1.39, "RPBE": 1.1}, {"member": "3.07 nm, of Al39Sc13", "r²SCAN": 1.34, "PBEsol": 1.39, "RPBE": 1.09}, {"member": "4.01 nm, of Al51Sc17", "r²SCAN": 1.34, "PBEsol": 1.39, "RPBE": 1.09}, {"member": "4.95 nm, of Al63Sc21", "r²SCAN": 1.35, "PBEsol": 1.39, "RPBE": 1.09}], "agreement": {"margin": 0.03, "all methods": {"on_each_member's_sign": {"agree": 11, "disagree": 0}, "on_each_pair's_order": {"agree": 16, "disagree": 0, "too_close_to_tell": 39}}, "PBEsol against r²SCAN": {"on_each_member's_sign": {"agree": 11, "disagree": 0}, "on_each_pair's_order": {"agree": 19, "disagree": 0, "too_close_to_tell": 36}, "mean_difference": 0.0491, "mean_absolute_difference_as_percent_of_the_mean_size": 3.6, "mean_absolute_difference_in_changes_between_members_as_percent_of_their_mean_size": 19.8}, "RPBE against r²SCAN": {"on_each_member's_sign": {"agree": 11, "disagree": 0}, "on_each_pair's_order": {"agree": 18, "disagree": 0, "too_close_to_tell": 37}, "mean_difference": -0.243, "mean_absolute_difference_as_percent_of_the_mean_size": 17.9, "mean_absolute_difference_in_changes_between_members_as_percent_of_their_mean_size": 41.5}}}]}